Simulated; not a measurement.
{"material": "Pm-3m ScRh₃(100) on P4/nmm PrSF(001)", "family": "metals on semiconductors and insulators", "design": {"substrate": "PrSF", "film": "ScRh3", "fit": 1}, "method": "One abrupt interface between two stoichiometric slabs in vacuum, at 0 K, with the film strained to the substrate. Indices are on the axes of each space group's standard setting. Each crystal was relaxed beforehand in r²SCAN+rVV10 in VASP. The learned potential PET-MAD ranked its faces and endings, and with D3 chose the arrangement, and but for magnetic metals and some other magnets set the film's thinning and inner displacements and each slab's far face, which DFT holds as they are. r²SCAN+rVV10 in our DFT code (PAW, 480 eV, dipole correction) relaxed up to 6 Å on each side of the interface, and the same atoms of each slab alone, for up to three pairs of endings. The values are those of the pair with the highest work of separation less the cost of its two cuts, which is the potential's less what the bare slabs gain in DFT. Band edges are those of the unstrained bulk crystals in HSE06, plus any spin–orbit shift from r²SCAN in VASP, lined up by the atoms' potentials in each slab's middle, and followed to the interface along any field there.", "check_against_measurements": {"summary": "The barriers were compared with published measurements on 249 pairs, whatever face was measured and with a pair's two barriers related by its measured gap, and were 0.45 eV off for electrons and 0.53 for holes (root mean square), with the largest misses on wide gaps. Their differences between two substrates under one metal beat predicting none, though for electrons only narrowly without the gaps of over 5 eV, but those between two metals on one substrate didn't: they were 0.44 eV off against 0.38, though 70% of those measured at 0.2 eV or more had the right sign. The works were compared with those of 62 pairs, mostly from liquid drops on ceramics or glass and then raised by 28% (the median by which the solid metals' calculated surface energies exceed their liquids' measured surface tensions), and were 0.76 J/m² too high on average, most of all on nitrides, SiC and diamond, and their differences were worse than predicting none (1.04 against 0.54 J/m²). The dipole is unchecked. Where two metals' barriers were calculated to differ by 0.65 eV or more, the measured difference was typically a third of that, so a ranking of metals is the calculation's, and may not hold in real contacts. The 25 electron barriers that were calculated at 0.6 eV or less, with 1.5 eV or more for holes, were 0.5 eV too low on average. About a fifth of the library was added after this comparison: most of its magnets, ordered alloys and semimetals, every crystal of over 24 atoms, and those with Pr, Nd or a noble gas. Eleven electron barriers with those metals, seven of them Cr's, were then 0.77 eV off, or 0.43 without Cr on BN, which was 2.2 eV too low. Three more were stopped unfinished.", "properties": {"electron barrier": {"bar": "missed, with an error in a change of substrate of 0.63 eV, against a bar of 0.40 and 1.31 for predicting no change", "least_change_taken_as_resolved": "0.65 eV"}, "hole barrier": {"bar": "missed, with an error in a change of substrate of 0.80 eV, against a bar of 0.40 and 1.71 for predicting no change", "least_change_taken_as_resolved": "0.8 eV"}}, "failed": {"a barrier's change between two metals on one substrate": "an error of 0.44 eV, against a bar of 0.40 and 0.38 for predicting no change", "work of separation": "an error in a change of 1.04 J/m², against a bar of 0.45 and 0.54 for predicting no change"}}, "known_limit": "Against measurements of liquid metals on crystals with a gap, this method's works of separation did worse than predicting no change. They are those of ideal, clean faces, and can be many times the measured ones, above all on diamond, SiC and nitrides.", "warnings": ["The 4f electrons of Pr are held in the core, as for a trivalent atom, by pslibrary's PAW files with an added f projector that was set by agreement with VASP.", "In real PrSF, 4f levels can lie inside this gap, which may then be narrower, and neither code has them.", "Nothing tests how far the two crystals would react in time, or whether this interface could be grown. Other faces, endings or oxygen contents can give very different values."], "caution": "Some of these results are doubtful; see the notes after them.", "substrate": {"formula": "PrSF", "space_group": "P4/nmm", "lattice_lengths_A": [3.972, 3.972, 6.928], "face": "(001)", "cells_in_the_ending": 1, "outer_planes_before_relaxing": "S, Pr at 0.8 Å, F₂ at 2.4 Å", "on_the_relaxed_bare_face": "each element's outermost atom lies at a depth of 0.0 Å for S, 0.9 Å for Pr and 2.5 Å for F", "hse06_gap_eV": 2.08, "r2scan_rvv10_gap_without_spin_orbit_coupling_eV": 1.63, "spin_orbit_coupling_included": true, "bare_ionisation_energy_eV": 6.92, "bare_electron_affinity_eV": 4.84}, "film": {"formula": "ScRh3", "space_group": "Pm-3m", "lattice_lengths_A": [3.891, 3.891, 3.891], "face": "(100)", "cells_in_the_ending": 1, "outer_planes_before_relaxing": "Rh₂, ScRh at 1.9 Å", "on_the_relaxed_bare_face": "each element's outermost atom lies at a depth of 0.0 Å for Rh and 1.8 Å for Sc", "note": "The lattice lengths are the unstrained crystal's, and the bare levels the strained film's.", "bare_work_function_eV": 4.92}, "fit": "1 cell of ScRh₃(100) on 1 of PrSF(001), with [001] along [100], in 15.8 Å² and 30 atoms; the film is strained by +2.1% and +2.1% in the plane and −2.3% along its normal", "values": {"electron_barrier_eV": -0.11, "hole_barrier_eV": 2.19, "work_of_separation_J_per_m2": 3.04, "shortest_distance_across_A": 2.38, "interface_dipole_eV": 0.18}, "standard_errors": {"electron_barrier_eV": 0.2, "hole_barrier_eV": 0.2, "interface_dipole_eV": 0.2}, "definitions": {"electron_barrier_eV": "The substrate's conduction edge less the Fermi level.", "hole_barrier_eV": "The Fermi level less the substrate's valence edge.", "work_of_separation_J_per_m2": "The energy to part the interface into two relaxed slabs, with the film still strained.", "shortest_distance_across_A": "The shortest distance between an atom of the substrate and one of the film.", "interface_dipole_eV": "How far joining raises the film's levels against the substrate's, from where a common vacuum level puts them.", "standard_errors": "Rough allowances for tied endings, a field in a slab, charge in r²SCAN's bands or a semimetal's gap on the k-mesh. They aren't statistical, and leave out the method's own error."}, "search": ["the learned potential PET-MAD, with D3's dispersion, relaxed 32 placings of 2 pairs of endings, and has a work of separation of 3.14 J/m² for this one", "PrSF ends, before relaxing and in one cell of its face, in S, Pr at 0.8 Å, F₂ at 2.4 Å", "ScRh₃ ends, before relaxing and in one cell of its face, in Rh₂, ScRh at 1.9 Å", "the potential has no spin, and was given La in place of Pr"], "other_endings": ["in the same DFT with ScRh₃ ending in ScRh, Rh₂ at 1.9 Å, which ranks 0.51 J/m² behind: electron barrier −0.25 eV, hole barrier 2.33 eV, dipole −0.21 eV and work of separation 2.51 J/m², with a bare work function of 4.38 eV for ScRh₃ and Rh–S nearest across (its joined cell's furthest atom, of S, moved 0.25 Å; less sure, for charge in r²SCAN's own bands and a negative barrier)"], "bonding": "shortest distance across 2.38 Å (Rh–S, the film's atom first); contacts within 1.17 times their covalent radii and 0.7 Å of both atoms' shortest: Rh–S 25.4 per nm² at 2.38–2.39 Å", "structure": {"cell_A": [[3.972, 0.0, 0.0], [0.0, 3.972, 0.0], [0.0, 0.0, 43.2]], "symbols": "S Pr F F Pr S S Pr F F Pr S S Pr F F Pr S Sc Rh Rh Rh Sc Rh Rh Rh Sc Rh Rh Rh", "substrate_atoms": 18, "positions_from_the_learned_potential_A": [[1.99, 3.97, 6.57], [0.01, 1.98, 7.5], [0.01, 3.97, 9.15], [1.99, 1.98, 9.15], [1.99, 3.97, 10.77], [0.0, 1.99, 11.64], [1.99, 0.0, 13.72], [0.0, 1.99, 14.56], [0.0, 0.0, 16.14], [1.99, 1.99, 16.14], [1.99, 0.0, 17.73], [0.0, 1.99, 18.57], [1.99, 0.0, 20.65], [0.0, 1.98, 21.47], [0.0, 3.97, 23.17], [1.99, 1.99, 23.17], [1.99, 0.0, 24.71], [0.0, 1.99, 25.84], [1.99, 0.01, 36.63], [0.0, 1.99, 36.59], [3.97, 0.0, 34.77], [1.99, 1.99, 34.77], [1.98, 0.01, 32.87], [3.97, 1.99, 32.89], [3.97, 0.0, 30.98], [1.99, 1.99, 30.98], [1.99, 0.01, 29.09], [0.0, 1.99, 29.08], [3.97, 0.0, 27.15], [1.99, 1.99, 27.15]], "relaxed_positions_A": [[1.99, 3.97, 6.57], [0.01, 1.98, 7.5], [0.01, 3.97, 9.15], [1.99, 1.98, 9.15], [1.99, 3.97, 10.77], [0.0, 1.99, 11.64], [1.99, 0.0, 13.72], [0.0, 1.99, 14.56], [0.0, 0.0, 16.14], [1.99, 1.99, 16.14], [1.99, 0.0, 17.73], [0.0, 1.99, 18.57], [1.99, 0.0, 20.65], [0.0, 1.99, 21.5], [0.0, 3.97, 23.1], [1.99, 1.99, 23.1], [1.99, 0.0, 24.68], [0.0, 1.99, 25.75], [1.99, 0.0, 36.52], [0.0, 1.99, 36.48], [3.97, 0.0, 34.67], [1.99, 1.99, 34.67], [1.98, 0.0, 32.76], [3.97, 1.99, 32.78], [3.97, 0.0, 30.89], [1.99, 1.99, 30.89], [1.99, 0.0, 28.99], [0.0, 1.99, 29.01], [3.97, 0.0, 27.07], [1.99, 1.99, 27.07]], "largest_force_eV_per_A": 0.017}, "notes_on_the_results": {"warnings": ["The Fermi level has reached r²SCAN's own conduction band, whose carriers hold it back, so the barriers are less sure. The edges are read just behind the relaxed atoms.", "A negative barrier's size isn't reliable, since the edges were corrected after the charge had settled, and the k-mesh misses the band's extremum. It means that there is little or no barrier, and that the other is about the gap."]}, "run_times": ["structure search with the learned potential PET-MAD and D3 (30 atoms): 92 s on 16 vCPUs (AMD EPYC).", "r²SCAN+rVV10 potentials and edges of a bulk crystal in our DFT code (6 atoms): 6 s on 16 vCPUs (Intel Xeon).", "HSE06 band edges of a bulk crystal in our DFT code (6 atoms): 21 s on 16 vCPUs (Intel Xeon).", "r²SCAN+rVV10 relaxation of a slab in our DFT code, 5 runs (12 to 30 atoms): 30 to 86 s each on 16 vCPUs (Intel Xeon).", "r²SCAN+rVV10 single point of a slab in our DFT code, 5 runs (12 to 30 atoms): 11 to 59 s each on 16 vCPUs (AMD EPYC)."]}